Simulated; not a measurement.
{"formula": "Ti3Nb2Ge4", "space_group": "Pnma", "property": "orbital make-up of the electronic states", "method": {"name": "r²SCAN, with Löwdin's projections of the states", "program": "our DFT code", "known_error": "In our tests on 61 crystals, our DFT code and VASP agreed within 0.05 eV on a centre and 1 point on a share nine times in ten, but another choice of orbitals often changes a share by 10 to 60% of itself, and typically moves a centre by 0.1 eV, or by 0.3 for an early metal's d and 0.7 for a metal's p."}, "notes": ["Our DFT code projects the states on free atoms' orbitals, made orthogonal by Löwdin's method, and our own script averages over energy, so counts and shares are approximate.", "A shell's centre is the mean energy of the middle 80% of its filled states, over all its element's atoms, and its marks are the means around their 10% and 90% points. Its count includes its share of the bonds, so a formally empty shell has one too.", "Energies are from the Fermi level, and states are counted down to −17 eV. A shell may have gaps between its marks, so its centre is a mean and needn't be a level. Weight in a distant band can pull a mark far out, and the centre too.", "Densities of states are of both spins, and are converged to about 5%, except beside narrow peaks and in dips. Those at the Fermi level are averaged over about 0.1 eV, so beside a steep edge they take in its tail.", "The rest of the states lies in shells that aren't named, such as most elements' outer s, or in no orbital, as between the atoms. Most metals' empty p shells aren't projected on, so their neighbours' counts and shares take in part of that weight."], "structure": {"cell": {"a": 6.635, "b": 12.9, "c": 6.736}, "sites": [["Ti", "4c", 0.1712, 0.25, 0.0053], ["Ti", "8d", 0.1554, 0.6244, 0.8329], ["Nb", "8d", 0.0176, 0.0923, 0.6762], ["Ge", "4c", 0.0422, 0.25, 0.3853], ["Ge", "4c", 0.3129, 0.25, 0.6485], ["Ge", "8d", 0.1863, 0.0394, 0.0379]], "relaxed_in": "r²SCAN", "starting_structure": "a guess, made by putting other elements into another crystal's structure, and relaxing or resizing it with learned potentials"}, "values": {"filled_shells": {"Ti 3d": {"electrons_per_atom": 3.0, "centre_eV": -1.98, "lower_mark_eV": -5.5, "upper_mark_eV": -0.4}, "Nb 4d": {"electrons_per_atom": 4.3, "centre_eV": -2.45, "lower_mark_eV": -6.3, "upper_mark_eV": -0.7}, "Ge 4s": {"electrons_per_atom": 1.3, "centre_eV": -9.53, "lower_mark_eV": -11.2, "upper_mark_eV": -6.4}, "Ge 4p": {"electrons_per_atom": 3.0, "centre_eV": -3.58, "lower_mark_eV": -6.4, "upper_mark_eV": -1.8}}, "states_at_the_fermi_level_per_eV_per_atom": 0.28, "mean_states_per_eV_per_atom_in_ranges_from_the_fermi_level": {"−1.5 to 0 eV": 0.6, "−0.3 to 0 eV": 0.43, "0 to 0.3 eV": 0.38, "0 to 1.5 eV": 0.77}, "shares_at_the_fermi_level_percent": {"Ti 3d": 54, "Nb 4d": 32, "Ge 4p": 9, "Ge 4s": 1, "the rest": 4}, "states_at_the_fermi_level_per_eV_per_atom_of_its_element": {"Ti 3d": 0.46, "Nb 4d": 0.41, "Ge 4s": 0.005, "Ge 4p": 0.057}}, "ground_state": {"method": "r²SCAN", "program": "our DFT code", "energy_above_hull_meV_per_atom": 0, "magnetic_order": "none"}, "notes_on_the_results": {"notes": ["Within 1.5 eV of the Fermi level the density of states, per eV and atom and averaged over about 0.1 eV, is highest (1.29) at the upper end of that range. Within 1.5 eV of the Fermi level it is lowest (0.26) at +0.05 eV."]}, "run_times": {"this_property": ["Our DFT code, r²SCAN single point with density of states (36 atoms, 108 k-points, 500-point k-mesh for the density of states): 4.1 min on 16 vCPUs (Intel Xeon)."]}}